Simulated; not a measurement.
{"formula": "Ti5Ge4", "space_group": "P4_12_12", "property": "Bader charges", "method": {"name": "r²SCAN, with Bader's analysis of the density", "program": "our DFT code", "known_error": "In our tests on over 100 crystals, our DFT code's and VASP's mean charges of an element differed by 0.01 e in the median, and by about 0.3 e at most, in perchlorates, where our DFT code's match a calculation with all the electrons."}, "notes": ["Sites are numbered by element in the order of the structure's list, and are given only where an element's atoms differ by 0.05 e or more.", "A Bader charge is not an oxidation state: in a salt it's usually smaller, and in an alloy it also counts how the atoms share the space.", "Our own script averages the atoms' charges, and gives any maximum of the density on a bond between two like atoms of a non-metal or metalloid to those atoms.", "Electrons between the atoms, as in an electride, count as an atom's unless the density has a maximum there."], "structure": {"cell": {"a": 6.822, "c": 12.369}, "sites": [["Ti", "4a", 0.1683, 0.1683, 0], ["Ti", "8b", 0.005, 0.342, 0.2219], ["Ti", "8b", 0.0039, 0.8434, 0.1215], ["Ge", "8b", 0.0354, 0.3017, 0.8168], ["Ge", "8b", 0.1384, 0.8, 0.9183]], "relaxed_in": "r²SCAN", "starting_structure": "a guess, made by putting other elements into another crystal's structure, and relaxing or resizing it with learned potentials"}, "values": {"mean_charges_e": {"Ti": 1.23, "Ge": -1.53}, "charges_of_unlike_sites_e": {"Ti1": 1.15, "Ti2": 1.28, "Ti3": 1.21}, "mean_basin_volumes_Å3": {"Ti": 11.2, "Ge": 22.0}}, "ground_state": {"method": "r²SCAN", "program": "our DFT code", "energy_above_hull_meV_per_atom": 0, "magnetic_order": "none"}, "run_times": {"this_property": ["Our DFT code, r²SCAN single point with Bader charges (36 atoms, 150 k-points): 42 s on 16 vCPUs (AMD EPYC)."]}}